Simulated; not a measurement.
{"formula": "Hf4C2Se", "space_group": "R-3m", "property": "plasma frequency and Fermi velocity", "method": {"name": "r²SCAN", "program": "The DFT code and BoltzTraP2 26.3.1", "known_error": "In our tests on 28 metals, its plasma frequencies missed the measured ones by 13% in the median and were mostly too high, most of all in the magnets Fe and FeSn, at 1.7 and 2.6 times the measured."}, "notes": ["BoltzTraP2 interpolated the bands from 198 irreducible k-points. The sums over the Fermi surface are at 300 K, without spin–orbit coupling. The plasma frequency is Drude's, unscreened. All electrons are taken to have one mean free path λ, which isn't calculated. Correlations that make electrons heavier are left out.", "These are the figures of the magnetic order that is given, and can change much with that order."], "caution": "The crystal's structure or ground state is in some doubt; see the notes after the results.", "values": {"plasma_frequency_eV": 2.41, "rms_fermi_velocity_1e5_m_per_s": 3.72, "resistivity_times_mean_free_path_1e-16_ohm_m2": 34.6, "lowest_plasma_frequency_eV": 1.03, "highest_plasma_frequency_eV": 2.86, "resistivity_times_mean_free_path_along_best_axis_1e-16_ohm_m2": 24.9, "resistivity_times_mean_free_path_along_worst_axis_1e-16_ohm_m2": 157, "spin_polarisation_of_current_percent": 28}, "structure": {"cell": {"a": 3.374, "c": 34.455}, "sites": [["Hf", "6c", 0, 0, 0.1278], ["Hf", "6c", 0, 0, 0.2759], ["C", "6c", 0, 0, 0.4235], ["Se", "3a", 0, 0, 0]], "relaxed_in": "r²SCAN", "starting_structure": "a guess, made by putting other elements into a known structure and scaling its cell"}, "ground_state": {"method": "r²SCAN", "program": "dft", "energy_above_hull_meV_per_atom": 51, "magnetic_order": "ferromagnetic", "kind_of_order_is_decided_in_this_method": false}, "notes_on_the_results": {"notes": ["The plasma frequency is 2.86 eV in the ab plane and 1.03 along c, with a root mean square of 2.41.", "The resistivity times λ is 24.9 × 10⁻¹⁶ Ω m² in the ab plane and 157 along c, with a harmonic mean of 34.6.", "The mean plasma frequency is 1.93 eV for the majority spin and 1.45 eV for the minority spin, which add in squares. In these sums the two spins have 0.19 and 0.07 states per eV and atom, with root-mean-square velocities of 3.48 and 4.31 × 10⁵ m/s. With one relaxation time, the current's spin polarisation is 28%, in favour of the majority spin.", "The remaining notes are on the crystal's structure and ground state.", "The magnetic order is undecided, since the lowest states are too close to rank with confidence. DFT often gives a metal weak moments that the real one lacks, so this one's may not be real."]}, "run_times": {"this_property": ["r²SCAN single point with band energies, 3 runs (7 atoms, 1,024 k-points, spin-polarised): from 14 s (bands at 72 k-points) to 24 s (bands at 320 k-points) on 16 vCPUs (AMD EPYC), summing to 54 s.", "BoltzTraP2, band interpolation and Boltzmann transport, 2 runs (7 atoms, 6 bands): 4 s (72 irreducible k-points) and 5 s (198 irreducible k-points) on 4 vCPUs (AMD EPYC).", "Together these used 15 vCPU-minutes."]}}